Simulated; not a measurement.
{"formula": "La3Y5O12", "space_group": "P1", "property": "effective masses", "method": {"name": "r²SCAN without spin–orbit coupling or phonons, as the bare bands' conductivity masses, averaged over each edge's carriers at 300 K", "program": "The DFT code and BoltzTraP2 26.3.1", "known_error": "We have no test on bands as narrow as its holes', whose masses depend strongly on the functional, and whose real carriers often hop as small polarons, while in our tests the electrons' masses of 12 semiconductors were 8% off HSE06's."}, "notes": ["A carrier's mass is the harmonic mean over directions.", "The distance to the next band is the least at one k-point, among the states within 0.1 eV of the edge.", "Coordinates of k are in the reciprocal axes of the conventional cell.", "The remaining notes are on the crystal's structure and ground state.", "The gap in r²SCAN is typically 20 to 30% too narrow, by our tests."], "structure": {"cell": {"a": 9.408, "b": 9.441, "c": 9.445, "alpha": 109.57, "beta": 109.27, "gamma": 109.32}, "sites": [["La", "1a", 0, 0, 0], ["La", "1a", 0.0273, 0.7492, 0.2207], ["La", "1a", 0.2251, 0.9698, 0.6977], ["La", "1a", 0.2866, 0.4686, 0.254], ["La", "1a", 0.5058, 0.9419, 0.4379], ["La", "1a", 0.7777, 0.4645, 0.7449], ["Y", "1a", 0.0022, 0.4958, 0.5035], ["Y", "1a", 0.2469, 0.2236, 0.4767], ["Y", "1a", 0.2548, 0.7129, 0.9662], ["Y", "1a", 0.468, 0.6835, 0.724], ["Y", "1a", 0.5, 0.4378, 0.9396], ["Y", "1a", 0.5421, 0.2554, 0.2214], ["Y", "1a", 0.7157, 0.9709, 0.1839], ["Y", "1a", 0.7513, 0.2195, 0.9732], ["Y", "1a", 0.7532, 0.7172, 0.4664], ["Y", "1a", 0.9682, 0.1847, 0.7167], ["O", "1a", 0.0151, 0.2586, 0.9928], ["O", "1a", 0.022, 0.7472, 0.9556], ["O", "1a", 0.0258, 0.4427, 0.7256], ["O", "1a", 0.2104, 0.4478, 0.4688], ["O", "1a", 0.2231, 0.2382, 0.7197], ["O", "1a", 0.2451, 0.6814, 0.1925], ["O", "1a", 0.2619, 0.7468, 0.7418], ["O", "1a", 0.2917, 0.0027, 0.4836], ["O", "1a", 0.2969, 0.2114, 0.246], ["O", "1a", 0.4805, 0.9882, 0.1924], ["O", "1a", 0.4921, 0.1882, 0.9511], ["O", "1a", 0.4953, 0.6878, 0.9842], ["O", "1a", 0.5096, 0.4567, 0.701], ["O", "1a", 0.5253, 0.4937, 0.2019], ["O", "1a", 0.5347, 0.7277, 0.5227], ["O", "1a", 0.7065, 0.9496, 0.9294], ["O", "1a", 0.7193, 0.1854, 0.7108], ["O", "1a", 0.7424, 0.4787, 0.4911], ["O", "1a", 0.7683, 0.9591, 0.4349], ["O", "1a", 0.7707, 0.4805, 0.0073], ["O", "1a", 0.798, 0.2522, 0.2419], ["O", "1a", 0.9768, 0.9456, 0.7268], ["O", "1a", 0.98, 0.9919, 0.2482], ["O", "1a", 0.9807, 0.6994, 0.435]], "relaxed_in": "r²SCAN", "starting_structure": "a guess, made by putting other elements into another crystal's structure, and relaxing or resizing it with learned potentials"}, "values": {"electron_mass_mₑ": 0.67, "electron_masses_by_direction_mₑ": {"at 19° from [011]": 0.65, "at 20° from [110]": 0.66, "at 6° from [101]": 0.69}, "electron_density_of_states_mass_mₑ": 0.64, "effective_density_of_conduction_states_at_300_K_per_cm3": 1.3e+19, "conduction_bottom_at": "Γ", "distance_to_the_next_conduction_band_eV": 0.56, "hole_mass_mₑ": 5.6, "hole_masses_by_direction_mₑ": {"at 9° from [110]": 3.6, "at 9° from the normal to the ab plane": 6.7, "at 3° from [1−10]": 8.9}, "hole_density_of_states_mass_mₑ": 5.5, "effective_density_of_valence_states_at_300_K_per_cm3": 3.2e+20, "valence_top_at": "zone-boundary point k = (0.5, −0.5, 0.5)", "distance_to_the_next_valence_band_eV": 0.02}, "ground_state": {"method": "r²SCAN", "program": "dft", "energy_above_hull_meV_per_atom": 26, "magnetic_order": "none"}, "run_times": {"this_property": ["r²SCAN single point with band energies, 5 runs (40 atoms, 3×3×3 k-mesh): from 50 s (bands at 50 k-points) to 9.9 min (bands at 320 k-points) on 16 vCPUs, summing to 20 min.", "BoltzTraP2, band interpolation and Boltzmann transport (40 atoms, 15 bands, 568 irreducible k-points): 7 s on 4 vCPUs (AMD EPYC).", "Together these used 5.3 vCPU-hours."]}}